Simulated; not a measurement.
{"material": "P-62m TaN(10-10) on C2/c LuNbO₄(110)", "family": "metals on semiconductors and insulators", "design": {"substrate": "LuNbO4", "film": "TaN", "fit": 1}, "method": "One abrupt interface between two stoichiometric slabs in vacuum, at 0 K, with the film strained to the substrate. Indices are on the axes of each space group's standard setting. Each crystal was relaxed beforehand in r²SCAN+rVV10 in VASP. The learned potential PET-MAD ranked its faces and endings, and with D3 chose the arrangement, and but for magnetic metals and some other magnets set the film's thinning and inner displacements and each slab's far face, which DFT holds as they are. r²SCAN+rVV10 in our DFT code (PAW, 480 eV, dipole correction) relaxed up to 6 Å on each side of the interface, and the same atoms of each slab alone, for up to three pairs of endings. The values are those of the pair with the highest work of separation less the cost of its two cuts, which is the potential's less what the bare slabs gain in DFT. Band edges are those of the unstrained bulk crystals in HSE06, plus any spin–orbit shift from r²SCAN in VASP, lined up by the atoms' potentials in each slab's middle, and followed to the interface along any field there.", "check_against_measurements": {"summary": "The barriers were compared with published measurements on 249 pairs, whatever face was measured and with a pair's two barriers related by its measured gap, and were 0.45 eV off for electrons and 0.53 for holes (root mean square), with the largest misses on wide gaps. Their differences between two substrates under one metal beat predicting none, though for electrons only narrowly without the gaps of over 5 eV, but those between two metals on one substrate didn't: they were 0.44 eV off against 0.38, though 70% of those measured at 0.2 eV or more had the right sign. The works were compared with those of 62 pairs, mostly from liquid drops on ceramics or glass and then raised by 28% (the median by which the solid metals' calculated surface energies exceed their liquids' measured surface tensions), and were 0.76 J/m² too high on average, most of all on nitrides, SiC and diamond, and their differences were worse than predicting none (1.04 against 0.54 J/m²). The dipole is unchecked. Where two metals' barriers were calculated to differ by 0.65 eV or more, the measured difference was typically a third of that, so a ranking of metals is the calculation's, and may not hold in real contacts. The 25 electron barriers that were calculated at 0.6 eV or less, with 1.5 eV or more for holes, were 0.5 eV too low on average. About a fifth of the library was added after this comparison: most of its magnets, ordered alloys and semimetals, every crystal of over 24 atoms, and those with Pr, Nd or a noble gas. Eleven electron barriers with those metals, seven of them Cr's, were then 0.77 eV off, or 0.43 without Cr on BN, which was 2.2 eV too low. Three more were stopped unfinished.", "properties": {"electron barrier": {"bar": "missed, with an error in a change of substrate of 0.63 eV, against a bar of 0.40 and 1.31 for predicting no change", "least_change_taken_as_resolved": "0.65 eV"}, "hole barrier": {"bar": "missed, with an error in a change of substrate of 0.80 eV, against a bar of 0.40 and 1.71 for predicting no change", "least_change_taken_as_resolved": "0.8 eV"}}, "failed": {"a barrier's change between two metals on one substrate": "an error of 0.44 eV, against a bar of 0.40 and 0.38 for predicting no change", "work of separation": "an error in a change of 1.04 J/m², against a bar of 0.45 and 0.54 for predicting no change"}}, "known_limit": "Against measurements of liquid metals on crystals with a gap, this method's works of separation did worse than predicting no change. They are those of ideal, clean faces, and can be many times the measured ones, above all on diamond, SiC and nitrides. Where our DFT code holds a lanthanide's 4f shell in the core, it uses pslibrary's PAW files with an added f projector. That projector was set by agreement with VASP, so a repeat in VASP isn't wholly independent.", "warnings": ["The 4f electrons of Lu are held in the core, as for a trivalent atom, by pslibrary's PAW files with an added f projector that was set by agreement with VASP.", "Nothing tests how far the two crystals would react in time, or whether this interface could be grown. Other faces, endings or oxygen contents can give very different values."], "substrate": {"formula": "LuNbO4", "space_group": "C2/c", "lattice_lengths_A": [6.954, 10.71, 5.019], "face": "(110)", "cells_in_the_ending": 1, "outer_planes_before_relaxing": "LuO, O₂ at 0.6 Å, Nb at 1.3 Å, O at 1.6 Å", "on_the_relaxed_bare_face": "each element's outermost atom lies at a depth of 0.0 Å for O, 0.5 Å for Lu and 1.3 Å for Nb", "hse06_gap_eV": 5.2, "r2scan_rvv10_gap_without_spin_orbit_coupling_eV": 4.1, "spin_orbit_coupling_included": true, "bare_ionisation_energy_eV": 6.51, "bare_electron_affinity_eV": 1.31}, "film": {"formula": "TaN", "space_group": "P-62m", "lattice_lengths_A": [5.193, 5.193, 2.905], "face": "(10-10)", "cells_in_the_ending": 1, "outer_planes_before_relaxing": "TaN, TaN at 1.6 Å, TaN at 2.9 Å", "on_the_relaxed_bare_face": "each element's outermost atom lies at a depth of 0.0 Å for Ta and 0.1 Å for N", "note": "The lattice lengths are the unstrained crystal's, and the bare levels the strained film's.", "bare_work_function_eV": 3.75}, "fit": "4 cells of TaN(10-10) on 2 of LuNbO₄(110), with [1-210] along [001], in 59.6 Å² and 168 atoms; the film is strained by +2.7% and −3.7% in the plane and +1.1% along its normal", "values": {"electron_barrier_eV": 1.53, "hole_barrier_eV": 3.67, "work_of_separation_J_per_m2": 2.37, "shortest_distance_across_A": 1.92, "interface_dipole_eV": 0.91}, "standard_errors": {}, "definitions": {"electron_barrier_eV": "The substrate's conduction edge less the Fermi level.", "hole_barrier_eV": "The Fermi level less the substrate's valence edge.", "work_of_separation_J_per_m2": "The energy to part the interface into two relaxed slabs, with the film still strained.", "shortest_distance_across_A": "The shortest distance between an atom of the substrate and one of the film.", "interface_dipole_eV": "How far joining raises the film's levels against the substrate's, from where a common vacuum level puts them."}, "search": ["the learned potential PET-MAD, with D3's dispersion, relaxed 48 placings of 3 pairs of endings, and has a work of separation of 2.46 J/m² for this one", "LuNbO₄ ends, before relaxing and in one cell of its face, in LuO, O₂ at 0.6 Å, Nb at 1.3 Å, O at 1.6 Å", "TaN ends, before relaxing and in one cell of its face, in TaN, TaN at 1.6 Å, TaN at 2.9 Å"], "other_endings": ["in the same DFT with TaN ending in TaN, TaN at 1.8 Å, which ranks 0.33 J/m² behind: electron barrier 1.33 eV, hole barrier 3.88 eV, dipole +1.93 eV and work of separation 2.01 J/m², with a bare work function of 4.56 eV for TaN and Ta–O nearest across (its joined cell's furthest atom, of O, moved 1.19 Å)", "in the same DFT with TaN ending in TaN, TaN at 1.4 Å, TaN at 3.0 Å, which ranks 0.34 J/m² behind: electron barrier 1.02 eV, hole barrier 4.18 eV, dipole +2.13 eV and work of separation 1.96 J/m², with a bare work function of 4.46 eV for TaN and Ta–O nearest across (its joined cell's furthest atom, of O, moved 1.03 Å)"], "bonding": "shortest distance across 1.92 Å (Ta–O, the film's atom first); contacts within 1.17 times their covalent radii and 0.7 Å of both atoms' shortest: Ta–O 6.7 per nm² at 1.92–2.08 Å, N–Lu 6.7 per nm² at 2.39–2.69 Å", "structure": {"cell_A": [[5.019, 0.0, 0.0], [0.346, 11.884, 0.0], [0.0, 0.0, 44.8]], "symbols": "O Lu O O Nb O O Nb O O Lu O O Lu O O Nb O O Nb O O Lu O O Lu O O Nb O O Nb O O Lu O O Lu O O Nb O O Nb O O Lu O O Lu O O Nb O O Nb O O Lu O O Lu O O Nb O O Nb O O Lu O O Lu O O Nb O O Nb O O Lu O O Lu O O Nb O O Nb O O Lu O Ta N N Ta Ta N Ta N N Ta Ta N Ta N N Ta Ta N Ta N N Ta Ta N Ta N N Ta Ta N Ta N N Ta Ta N Ta N N Ta Ta N Ta N N Ta Ta N Ta N N Ta Ta N Ta N N Ta Ta N Ta N N Ta Ta N Ta N N Ta Ta N", "substrate_atoms": 96, "positions_from_the_learned_potential_A": [[4.2, 11.8, 6.7], [0.13, 4.22, 7.23], [0.98, 2.19, 7.32], [3.56, 2.72, 7.64], [4.79, 0.86, 7.97], [3.8, 5.49, 8.32], [1.18, 4.27, 8.99], [2.38, 2.81, 9.12], [3.66, 0.99, 9.56], [1.19, 1.6, 10.01], [4.8, 5.48, 10.41], [3.53, 3.54, 10.39], [0.88, 3.91, 11.6], [4.65, 1.99, 11.58], [3.27, 5.83, 12.02], [3.09, 0.51, 12.31], [2.12, 4.52, 12.82], [3.33, 3.15, 13.12], [0.74, 2.07, 13.54], [1.95, 0.7, 13.84], [0.97, 4.71, 14.35], [3.48, 5.33, 14.64], [4.46, 3.23, 15.06], [3.16, 1.32, 15.1], [0.56, 1.67, 16.2], [1.95, 5.7, 16.25], [2.92, 3.6, 16.66], [0.41, 4.22, 16.96], [1.77, 2.29, 17.46], [2.99, 0.91, 17.76], [3.07, 5.78, 18.18], [4.28, 4.41, 18.48], [0.63, 2.48, 18.99], [3.1, 3.13, 19.31], [4.11, 1.03, 19.67], [0.48, 5.02, 19.74], [2.81, 5.44, 21.09], [1.55, 3.5, 20.93], [2.53, 1.34, 21.4], [4.82, 2.25, 21.51], [1.99, 11.63, 21.92], [0.15, 4.67, 22.4], [2.35, 3.32, 23.05], [3.8, 2.1, 23.06], [0.61, 0.51, 23.26], [3.29, 0.7, 24.42], [1.06, 4.69, 24.39], [4.42, 3.15, 24.54], [1.52, 5.85, 6.7], [2.81, 10.16, 7.23], [3.67, 8.13, 7.32], [1.23, 8.66, 7.64], [2.46, 6.8, 7.97], [1.47, 11.43, 8.32], [3.86, 10.21, 8.99], [5.06, 8.75, 9.12], [1.33, 6.93, 9.56], [3.87, 7.55, 10.01], [2.46, 11.42, 10.41], [1.19, 9.49, 10.39], [3.57, 9.85, 11.6], [2.32, 7.94, 11.58], [0.93, 11.78, 12.02], [0.76, 6.45, 12.31], [4.8, 10.46, 12.82], [0.99, 9.09, 13.12], [3.42, 8.02, 13.54], [4.63, 6.64, 13.84], [3.66, 10.66, 14.35], [1.15, 11.27, 14.64], [2.12, 9.17, 15.06], [0.82, 7.26, 15.1], [3.24, 7.61, 16.2], [4.63, 11.65, 16.25], [0.58, 9.54, 16.66], [3.09, 10.16, 16.96], [4.46, 8.23, 17.46], [0.65, 6.86, 17.76], [0.74, 11.73, 18.18], [1.95, 10.35, 18.48], [3.31, 8.42, 18.99], [0.83, 9.02, 19.25], [1.76, 6.92, 19.67], [3.07, 10.97, 19.89], [0.58, 11.28, 20.73], [4.39, 9.4, 20.9], [5.15, 7.31, 21.12], [2.84, 7.95, 21.91], [4.13, 6.17, 22.19], [3.5, 10.68, 22.51], [1.0, 9.63, 22.81], [1.97, 8.18, 23.56], [3.21, 6.2, 24.06], [0.68, 6.88, 23.68], [5.02, 10.8, 24.35], [3.59, 8.98, 24.45], [3.18, 10.69, 38.06], [1.45, 0.31, 38.1], [4.01, 0.29, 37.13], [0.83, 10.68, 36.78], [3.12, 0.29, 35.24], [1.11, 0.29, 35.28], [0.89, 10.69, 33.75], [4.07, 0.3, 33.46], [1.56, 0.3, 32.51], [3.41, 10.68, 32.22], [0.61, 0.28, 30.71], [3.63, 0.28, 30.72], [3.38, 10.68, 29.21], [1.54, 0.27, 28.92], [4.02, 0.31, 27.98], [0.8, 10.68, 27.61], [2.86, 0.32, 26.28], [0.92, 0.27, 26.2], [3.09, 7.72, 38.06], [1.71, 9.22, 38.1], [4.27, 9.2, 37.13], [0.75, 7.71, 36.78], [3.38, 9.21, 35.24], [1.36, 9.2, 35.28], [0.81, 7.72, 33.75], [4.33, 9.21, 33.46], [1.82, 9.21, 32.51], [3.32, 7.71, 32.22], [0.88, 9.2, 30.7], [3.9, 9.19, 30.71], [3.31, 7.71, 29.19], [1.8, 9.2, 28.87], [4.3, 9.17, 27.98], [0.79, 7.7, 27.6], [3.15, 9.21, 26.3], [1.17, 9.19, 26.03], [3.01, 4.74, 38.06], [1.63, 6.25, 38.1], [4.18, 6.23, 37.13], [0.66, 4.74, 36.78], [3.29, 6.24, 35.24], [1.28, 6.23, 35.28], [0.72, 4.75, 33.75], [4.24, 6.24, 33.46], [1.73, 6.24, 32.51], [3.23, 4.74, 32.22], [0.79, 6.23, 30.72], [3.82, 6.23, 30.71], [3.25, 4.76, 29.21], [1.74, 6.25, 28.94], [4.24, 6.23, 27.92], [0.78, 4.74, 27.69], [3.23, 6.21, 26.12], [1.29, 6.16, 26.23], [2.92, 1.77, 38.06], [1.54, 3.28, 38.1], [4.1, 3.26, 37.13], [0.58, 1.77, 36.78], [3.21, 3.26, 35.24], [1.19, 3.26, 35.28], [0.63, 1.78, 33.75], [4.16, 3.27, 33.46], [1.65, 3.27, 32.51], [3.15, 1.77, 32.22], [0.71, 3.26, 30.72], [3.74, 3.26, 30.72], [3.15, 1.77, 29.22], [1.68, 3.26, 28.96], [4.18, 3.27, 27.98], [0.66, 1.77, 27.68], [3.33, 3.32, 26.2], [1.39, 3.27, 26.28]], "relaxed_positions_A": [[4.2, 11.8, 6.7], [0.13, 4.22, 7.23], [0.98, 2.19, 7.32], [3.56, 2.72, 7.64], [4.79, 0.86, 7.97], [3.8, 5.49, 8.32], [1.18, 4.27, 8.99], [2.38, 2.81, 9.12], [3.66, 0.99, 9.56], [1.19, 1.6, 10.01], [4.8, 5.48, 10.41], [3.53, 3.54, 10.39], [0.88, 3.91, 11.6], [4.65, 1.99, 11.58], [3.27, 5.83, 12.02], [3.09, 0.51, 12.31], [2.12, 4.52, 12.82], [3.33, 3.15, 13.12], [0.74, 2.07, 13.54], [1.95, 0.7, 13.84], [0.97, 4.71, 14.35], [3.48, 5.33, 14.64], [4.46, 3.23, 15.06], [3.16, 1.32, 15.1], [0.56, 1.67, 16.2], [1.95, 5.7, 16.25], [2.92, 3.6, 16.66], [0.41, 4.22, 16.96], [1.77, 2.29, 17.46], [2.99, 0.91, 17.76], [3.07, 5.78, 18.18], [4.28, 4.41, 18.48], [0.63, 2.48, 18.99], [3.11, 3.12, 19.29], [4.12, 1.01, 19.69], [0.5, 5.02, 19.7], [2.8, 5.42, 21.02], [1.54, 3.5, 20.91], [2.53, 1.36, 21.33], [4.85, 2.24, 21.47], [2.02, 11.61, 21.88], [0.12, 4.68, 22.34], [2.31, 3.33, 23.01], [3.8, 2.15, 23.0], [0.68, 0.5, 23.22], [3.32, 0.71, 24.32], [1.03, 4.72, 24.26], [4.4, 3.18, 24.47], [1.52, 5.85, 6.7], [2.81, 10.16, 7.23], [3.67, 8.13, 7.32], [1.23, 8.66, 7.64], [2.46, 6.8, 7.97], [1.47, 11.43, 8.32], [3.86, 10.21, 8.99], [5.06, 8.75, 9.12], [1.33, 6.93, 9.56], [3.87, 7.55, 10.01], [2.46, 11.42, 10.41], [1.19, 9.49, 10.39], [3.57, 9.85, 11.6], [2.32, 7.94, 11.58], [0.93, 11.78, 12.02], [0.76, 6.45, 12.31], [4.8, 10.46, 12.82], [0.99, 9.09, 13.12], [3.42, 8.02, 13.54], [4.63, 6.64, 13.84], [3.66, 10.66, 14.35], [1.15, 11.27, 14.64], [2.12, 9.17, 15.06], [0.82, 7.26, 15.1], [3.24, 7.61, 16.2], [4.63, 11.65, 16.25], [0.58, 9.54, 16.66], [3.09, 10.16, 16.96], [4.46, 8.23, 17.46], [0.65, 6.86, 17.76], [0.74, 11.73, 18.18], [1.95, 10.35, 18.48], [3.31, 8.42, 18.99], [0.83, 9.01, 19.22], [1.78, 6.92, 19.69], [3.13, 10.95, 19.84], [0.63, 11.26, 20.66], [4.43, 9.38, 20.9], [5.18, 7.3, 21.07], [2.87, 7.94, 21.86], [4.09, 6.22, 22.14], [3.6, 10.73, 22.41], [1.08, 9.66, 22.77], [1.98, 8.12, 23.61], [3.13, 6.14, 23.99], [0.59, 6.87, 23.64], [5.03, 10.79, 24.22], [3.61, 9.12, 24.34], [3.12, 10.7, 37.98], [1.4, 0.32, 38.02], [3.95, 0.3, 37.04], [0.78, 10.7, 36.69], [3.06, 0.31, 35.16], [1.05, 0.3, 35.19], [0.84, 10.7, 33.67], [4.01, 0.31, 33.38], [1.5, 0.31, 32.43], [3.35, 10.69, 32.14], [0.54, 0.3, 30.64], [3.55, 0.29, 30.65], [3.32, 10.69, 29.14], [1.49, 0.3, 28.86], [3.99, 0.31, 27.91], [0.8, 10.7, 27.55], [2.89, 0.39, 26.2], [0.94, 0.28, 26.14], [3.03, 7.73, 37.98], [1.66, 9.24, 38.02], [4.21, 9.21, 37.04], [0.69, 7.73, 36.69], [3.32, 9.22, 35.16], [1.31, 9.21, 35.19], [0.75, 7.73, 33.67], [4.27, 9.22, 33.38], [1.76, 9.22, 32.43], [3.26, 7.72, 32.14], [0.8, 9.21, 30.63], [3.81, 9.2, 30.64], [3.25, 7.72, 29.13], [1.76, 9.21, 28.82], [4.26, 9.2, 27.9], [0.74, 7.71, 27.54], [3.15, 9.15, 26.2], [1.18, 9.2, 26.01], [2.95, 4.76, 37.98], [1.57, 6.26, 38.02], [4.13, 6.24, 37.04], [0.6, 4.75, 36.69], [3.24, 6.25, 35.16], [1.22, 6.24, 35.19], [0.66, 4.76, 33.67], [4.19, 6.25, 33.38], [1.68, 6.25, 32.43], [3.18, 4.75, 32.14], [0.72, 6.25, 30.64], [3.74, 6.24, 30.65], [3.19, 4.77, 29.15], [1.69, 6.26, 28.87], [4.2, 6.24, 27.87], [0.73, 4.76, 27.61], [3.18, 6.29, 26.06], [1.23, 6.18, 26.18], [2.86, 1.78, 37.98], [1.48, 3.29, 38.02], [4.04, 3.27, 37.04], [0.52, 1.78, 36.69], [3.15, 3.28, 35.16], [1.13, 3.27, 35.19], [0.58, 1.79, 33.67], [4.1, 3.28, 33.38], [1.59, 3.28, 32.43], [3.09, 1.78, 32.14], [0.64, 3.27, 30.64], [3.66, 3.27, 30.65], [3.09, 1.78, 29.15], [1.63, 3.27, 28.89], [4.15, 3.29, 27.91], [0.62, 1.78, 27.56], [3.27, 3.31, 26.15], [1.32, 3.33, 26.19]], "largest_force_eV_per_A": 0.047}, "run_times": ["structure search with the learned potential PET-MAD and D3 (168 atoms): 356 s on 16 vCPUs (AMD EPYC).", "r²SCAN+rVV10 potentials and edges of a bulk crystal in our DFT code (12 atoms): 8 s on 16 vCPUs (AMD EPYC).", "HSE06 band edges of a bulk crystal in our DFT code (12 atoms): 42 s on 16 vCPUs (AMD EPYC).", "r²SCAN+rVV10 relaxation of a slab in our DFT code, 9 runs (96 to 168 atoms): 305 to 7,929 s each on 16 vCPUs (AMD EPYC, Intel Xeon).", "r²SCAN+rVV10 single point of a slab in our DFT code, 3 runs (168 atoms): 773 to 2,063 s each on 60 vCPUs (AMD EPYC, Intel Xeon).", "r²SCAN+rVV10 single point of a slab in our DFT code (96 atoms): 450 s on 16 vCPUs (Intel Xeon).", "r²SCAN+rVV10 relaxation of a slab in our DFT code, 3 runs (72 atoms): 122 to 206 s each on 16 vCPUs (Intel Xeon).", "r²SCAN+rVV10 single point of a slab in our DFT code, 3 runs (72 atoms): 66 to 87 s each on 16 vCPUs (AMD EPYC, Intel Xeon)."]}